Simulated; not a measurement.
{"formula": "Fr2KTaTe4", "space_group": "I-42m", "property": "band gap", "method": {"name": "HSE06, without phonons or spin–orbit coupling, but for the values that name the coupling", "program": "dft", "known_error": "In our tests on 150 semiconductors to which it gave 1 to 4 eV, HSE06 missed the measured gap by 0.3 eV on average, and was up to about 1 eV too narrow in ionic ones."}, "notes": ["The change that spin–orbit coupling makes to the gap is from HSE06 made self-consistent with it.", "In our tests on 16 gaps under 4 eV, HSE06 with the coupling was 0.2 eV narrower than measured on average, and it can be 1 eV narrower in an ionic crystal.", "Coordinates of k are in the reciprocal axes of the conventional cell.", "The remaining notes are on the crystal's structure and ground state.", "Nearly all the compounds of Fr from which the hull is built are copies of like elements' compounds, so a missing competing phase is likelier than usual."], "values": {"band_gap_eV": 2.11, "gap_type": "direct", "valence_top_at": "zone-boundary point k = (1, 0, 0)", "conduction_bottom_at": "zone-boundary point k = (1, 0, 0)", "least_direct_gap_eV": 2.11, "band_gap_with_spin_orbit_eV": 1.95, "least_direct_gap_with_spin_orbit_eV": 1.95}, "structure": {"cell": {"a": 9.277, "c": 8.41}, "sites": [["Fr", "4c", 0, 0.5, 0], ["K", "2a", 0, 0, 0], ["Ta", "2b", 0, 0, 0.5], ["Te", "8i", 0.1626, 0.1626, 0.3186]], "relaxed_in": "r²SCAN+rVV10", "starting_structure": "a guess, made by putting other elements into another crystal's structure, with its cell estimated from like compounds, by learned potentials and a fit to DFT's volumes"}, "ground_state": {"method": "r²SCAN+rVV10", "program": "dft", "energy_above_hull_meV_per_atom": 4, "band_gap_eV": 1.67, "band_gap_with_spin_orbit_eV": 1.53, "magnetic_order": "none"}, "run_times": {"this_property": ["HSE06 single point with band energies (8 atoms, 3×3×3 k-mesh, bands at 4 k-points): 20 s on 32 vCPUs (Intel Xeon).", "HSE06 single point (8 atoms, 16 k-points): 12 s on 16 vCPUs (Intel Xeon).", "HSE06+SOC single point (8 atoms, 16 k-points): 2.9 min on 32 vCPUs (Intel Xeon).", "Together these used 1.8 vCPU-hours."]}}